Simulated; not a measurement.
{"formula": "Ca2Zn5Si3", "space_group": "P4mm", "property": "plasma frequency and Fermi velocity", "method": {"name": "r²SCAN", "program": "The DFT code and BoltzTraP2 26.3.1", "known_error": "In our tests on 28 metals, its plasma frequencies missed the measured ones by 13% in the median and were mostly too high, most of all in the magnets Fe and FeSn, at 1.7 and 2.6 times the measured."}, "notes": ["BoltzTraP2 interpolated the bands from 760 irreducible k-points. The sums over the Fermi surface are at 300 K, without spin–orbit coupling. The plasma frequency is Drude's, unscreened. All electrons are taken to have one mean free path λ, which isn't calculated. Correlations that make electrons heavier are left out."], "values": {"plasma_frequency_eV": 4.26, "rms_fermi_velocity_1e5_m_per_s": 7.55, "resistivity_times_mean_free_path_1e-16_ohm_m2": 21.6, "lowest_plasma_frequency_eV": 2.2, "highest_plasma_frequency_eV": 4.99, "resistivity_times_mean_free_path_along_best_axis_1e-16_ohm_m2": 16.3, "resistivity_times_mean_free_path_along_worst_axis_1e-16_ohm_m2": 63.1}, "structure": {"cell": {"a": 4.11, "c": 10.561}, "sites": [["Ca", "1a", 0, 0, 0], ["Ca", "1b", 0.5, 0.5, 0.5044], ["Zn", "1a", 0, 0, 0.3891], ["Zn", "2c", 0.5, 0, 0.2487], ["Zn", "2c", 0.5, 0, 0.7531], ["Si", "1a", 0, 0, 0.6161], ["Si", "1b", 0.5, 0.5, 0.1124], ["Si", "1b", 0.5, 0.5, 0.8899]], "relaxed_in": "r²SCAN", "starting_structure": "a guess, made by putting other elements into another crystal's structure, and relaxing or resizing it with learned potentials"}, "ground_state": {"method": "r²SCAN", "program": "dft", "energy_above_hull_meV_per_atom": 0, "magnetic_order": "none"}, "notes_on_the_results": {"notes": ["The plasma frequency is 4.99 eV in the ab plane and 2.20 along c, with a root mean square of 4.26. On their own k-mesh, these sums have 0.22 states per eV and atom at the Fermi level.", "The resistivity times λ is 16.3 × 10⁻¹⁶ Ω m² in the ab plane and 63.1 along c, with a harmonic mean of 21.6."]}, "run_times": {"this_property": ["r²SCAN single point with band energies (10 atoms, 256 k-points, bands at 50 k-points): 25 s on 4 vCPUs (AMD EPYC).", "r²SCAN single point with band energies, 6 runs (10 atoms, 256 k-points): from 13 s (bands at 126 k-points) to 25 s (bands at 320 k-points) on 16 vCPUs (AMD EPYC), summing to 2.0 min.", "BoltzTraP2, band interpolation and Boltzmann transport, 4 runs (10 atoms): from 5 s (4 bands, 50 irreducible k-points) to 10 s (5 bands, 760 irreducible k-points) on 4 vCPUs (Intel Xeon), summing to 32 s.", "Together these used 36 vCPU-minutes."]}}